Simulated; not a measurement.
{"formula": "BaPt5Sn2", "space_group": "Immm", "property": "Bader charges", "method": {"name": "r²SCAN, with Bader's analysis of the density", "program": "our DFT code", "known_error": "In our tests on over 100 crystals, our DFT code's and VASP's mean charges of an element differed by 0.01 e in the median, and by about 0.3 e at most, in perchlorates, where our DFT code's match a calculation with all the electrons."}, "notes": ["Sites are numbered by element in the order of the structure's list, and are given only where an element's atoms differ by 0.05 e or more.", "A Bader charge is not an oxidation state: in a salt it's usually smaller, and in an alloy it also counts how the atoms share the space.", "Our own script averages the atoms' charges, and gives any maximum of the density on a bond between two like atoms of a non-metal or metalloid to those atoms.", "Electrons between the atoms, as in an electride, count as an atom's unless the density has a maximum there.", "The values leave out spin–orbit coupling."], "structure": {"cell": {"a": 4.149, "b": 7.384, "c": 10.7}, "sites": [["Ba", "2a", 0, 0, 0], ["Pt", "2d", 0.5, 0, 0.5], ["Pt", "8l", 0, 0.189, 0.3649], ["Sn", "4j", 0.5, 0, 0.2539]], "relaxed_in": "r²SCAN", "starting_structure": "a guess, made by putting other elements into a known structure and scaling its cell"}, "values": {"mean_charges_e": {"Ba": 1.31, "Pt": -0.6, "Sn": 0.85}, "charges_of_unlike_sites_e": {"Pt1": -0.41, "Pt2": -0.65}, "mean_basin_volumes_Å3": {"Ba": 23.7, "Pt": 21.3, "Sn": 16.8}}, "ground_state": {"method": "r²SCAN", "program": "our DFT code", "energy_above_hull_meV_per_atom": 124, "magnetic_order": "none"}, "run_times": {"this_property": ["Our DFT code, r²SCAN single point with Bader charges (8 atoms, 540 k-points): 26 s on 4 vCPUs (AMD EPYC)."]}}